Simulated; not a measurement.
{"property": "local vibrational modes of a defect", "host": "hexagonal La₂O₃", "formula": "La2O3", "defect": "Si on a site of La paired with Sr on a site of La", "symbol": "Si_La–Sr_La", "charge": "-2", "space_group_of_the_host": "P-3m1", "series": ["Local modes of Si on a site of La paired with another defect, in hexagonal La₂O₃", "Local modes of Si_La–Sr_La in hexagonal La₂O₃, by charge", "Local modes of Si_La–Sr_La(-2) across hosts"], "method": "Every value is calculated by DFT, and not measured, in the plane-wave PAW program VASP 6.6.1, and is in the meta-GGA r²SCAN unless it's under another method's name. The cell has 70 sites, on the lattice of r²SCAN in our DFT code, with one mean-value k-point, a cutoff of 500 eV and the PAW files La_GW, O_GW_new, Si and Sr_sv_GW. Its charge has a uniform background, and its forces no correction for that. Each run began with a rough one in PBEsol, from neutral atoms, whose mismatch in charge can set off a BRMIX warning there. The form and spin that it starts from were the lowest at this charge in HSE06, in a search of many sites, shapes and spins in our DFT code, on an earlier build, in which this charge is stable for some Fermi levels. That leaves out states whose carrier spreads into the host's bands. Such a search misses a lower form in about 4% of cases. r²SCAN relaxed that start, and moved the light atom (Si#1) by ±0.02 Å along three axes. The other force constants began as the perfect supercell's in r²SCAN, with guessed springs for new bonds. Those that a local mode needs were then calculated, by further moves along it, until at least 95% of it lay along calculated moves. That analysis is by our own code. To compare methods, the screened hybrid HSE06 and the GGAs PBEsol and RPBE were each set to relax the defect in that cell, and to move it there along the highest of those modes, up to three (only the highest of a degenerate set), allowing for a small change in their shape. All keep that one lattice. Each method's own would change its values. There is no dispersion term, spin–orbit coupling, temperature or zero-point expansion of the lattice.", "lab_check": "For modes of heavier atoms, r²SCAN passed a check against 45 measured lines in semiconductors, with none in an oxide. It found no mode for one. Its harmonic values of the rest were 2.0% off on average and 9% at worst, and its changes between defects in one host were 8% off, with the right sign in 269 of the 270 that were over 3%. HSE06 was about 2% off, and PBEsol and RPBE 3 to 4% too low. Over both H and heavier atoms, 45 isotope shifts were 4.6% off. Most of the measured lines were read in abstracts, reviews and tables, and no mode in a gap of the host's bands was among them.", "known_error": "In 95 defects in oxides, nitrides and other crystals with wide gaps, a cell of about twice this size changed local modes by 0.5% on average and 2.6% at most, but for one that relaxed otherwise. A 2×2×2 k-mesh changed those of about 120 defects by 0.2% on average and 3% at most. Harder PAW files at 950 eV changed 115 defects' modes by 0.5% on average and 7% at most. Moving every atom changed three defects' by at most 0.2%. A mode near a band's edge can count as local in one cell and not in another, and one can be missed if it's weakly localised, above all in a gap, or if it lies mostly on a displaced neighbour. Under 1,000 cm⁻¹ HSE06's values, which come from its forces, are now and then rough. ", "definitions": "A local mode here lies outside the perfect crystal's phonon bands (over 1% above their top, or in a gap and 2.5% clear of them), and has at least 30% of its kinetic energy on the light atoms and their neighbours. The defect's other atoms may have modes of their own, which are given apart, and only where they were calculated and lie over 2% above the bands. The point group is that of the atoms within about 3 Å of the defect, to 0.05 Å. Modes that it makes degenerate are given as one, at their mean, since the cell's shape and its k-points can split them, and can lower the point group too. Wavenumbers are harmonic unless they're called anharmonic, and are for each element's commonest isotope. Whether a mode shows in infrared absorption or Raman scattering isn't calculated. A light atom's force constants and own wavenumbers are with every other atom held, along its three principal axes, and aren't lines of a spectrum. Its quartiles are those of the wavenumbers among which its kinetic energy along that axis is shared once all atoms move. Inside the host's bands these are rough, since they rest mostly on the perfect crystal's force constants, and are no sharp lines. A small v is a vacancy.", "notes": ["In the search r²SCAN preferred a somewhat different structure, so in r²SCAN this one may be metastable."], "structure_in_r²SCAN": {"shape": "One Sr lies on a 7-fold site of La, with 7 O at 2.43 to 2.98 Å. One Si lies 0.96 Å from a 7-fold site of La, with 3 O at 1.71 to 1.81 Å. Those two atoms are 3.87 Å apart. Of the host's other atoms, these have drawn together: O–La from 3.68 to 2.71 Å.", "point_group": "C1", "atoms_Å": {"Si#1": "0.000 0.000 0.000", "O#2": "0.945 1.043 -0.971", "O#3": "-0.521 -1.352 -0.928", "O#4": "1.348 -0.777 0.931", "O#5": "-0.794 0.443 -3.712", "Sr#6": "1.103 3.695 -0.377"}, "largest_force_left_eV/Å": 0.004}, "electrons_in_r²SCAN": {"net_spin_μB": 0, "least_gap_within_one_spin_at_the_k_point_eV": 2.17, "energies_of_other_net_spins_above_it_unrelaxed_eV": {"2 μB": 2.42}}, "top_of_the_host's_phonon_bands_in_r²SCAN": "552 cm⁻¹, from the force constants of a perfect cell of 120 sites. Those lack the long-range field of the longest longitudinal optical waves, which may lie higher, or in a gap. Without that field a gap among the optical bands can also close, and a mode in it then isn't listed.", "local_modes": [{"r²SCAN_wavenumber_cm⁻¹": 704, "degeneracy": 1, "lies": "28% above the host's phonon bands", "motion": "It mainly stretches O#2–Si#1.", "shares_of_its_kinetic_energy": {"O#2": 0.59, "Si#1": 0.34}, "moves_for_a_longest_of_1": {"Si#1": "-0.35 -0.30 0.35", "O#2": "0.52 0.57 -0.64", "O#3": "0.01 -0.02 -0.05", "O#4": "0.14 -0.06 0.03", "O#5": "0.09 0.07 0.01"}, "changes_of_bonds_with_those_moves": {"Si#1–O#2": 1.57, "Si#1–O#3": -0.12}, "direction_of_Si#1's_move": "53° from the c axis", "isotopes_in_r²SCAN": [{"change": "³⁰Si in place of ²⁸Si at Si#1", "wavenumber_cm⁻¹": 696, "shift_cm⁻¹": -7.8}, {"change": "¹⁸O in place of ¹⁶O at O#2", "wavenumber_cm⁻¹": 682, "shift_cm⁻¹": -22.8}], "by_method_cm⁻¹": {"r²SCAN": 704, "HSE06": 713, "PBEsol": 668, "RPBE": 675}, "methods'_range_as_%_of_their_mean": 6.5}, {"r²SCAN_wavenumber_cm⁻¹": 678, "degeneracy": 1, "lies": "23% above the host's phonon bands", "motion": "It mainly stretches O#3–Si#1.", "shares_of_its_kinetic_energy": {"O#3": 0.56, "Si#1": 0.35}, "moves_for_a_longest_of_1": {"Si#1": "0.10 0.48 0.34", "O#2": "0.03 -0.01 -0.07", "O#3": "-0.27 -0.75 -0.60", "O#4": "0.13 -0.13 0.03", "O#5": "-0.02 -0.11 0.01"}, "changes_of_bonds_with_those_moves": {"Si#1–O#2": -0.1, "Si#1–O#3": 1.59, "Si#1–O#4": 0.12}, "direction_of_Si#1's_move": "55° from the c axis", "isotopes_in_r²SCAN": [{"change": "³⁰Si in place of ²⁸Si at Si#1", "wavenumber_cm⁻¹": 670, "shift_cm⁻¹": -8.0}, {"change": "¹⁸O in place of ¹⁶O at O#3", "wavenumber_cm⁻¹": 657, "shift_cm⁻¹": -21.2}], "by_method_cm⁻¹": {"r²SCAN": 678, "HSE06": 688, "PBEsol": 643, "RPBE": 646}, "methods'_range_as_%_of_their_mean": 6.9}], "light_atoms_in_r²SCAN": [{"atom": "Si#1", "neighbours_Å": {"O#2": 1.71, "O#3": 1.72, "O#4": 1.813}, "principal_axes": [{"axis": "0.55 0.82 -0.15", "force_constant_eV/Å²": 24.9, "own_wavenumber_cm⁻¹": 492, "quartiles_cm⁻¹": [210, 360, 680]}, {"axis": "0.34 -0.38 -0.86", "force_constant_eV/Å²": 22.6, "own_wavenumber_cm⁻¹": 468, "quartiles_cm⁻¹": [240, 430, 680]}, {"axis": "0.76 -0.42 0.49", "force_constant_eV/Å²": 12.9, "own_wavenumber_cm⁻¹": 354, "quartiles_cm⁻¹": [170, 300, 470]}]}], "bonds_by_method_Å": {"mean from Si#1 to O#2 and O#3": {"r²SCAN": 1.715, "HSE06": 1.713, "PBEsol": 1.733, "RPBE": 1.734}}, "host_crystal": {"primitive_cell_Å": ["3.9352 0.0000 0.0000", "-1.9676 3.4080 0.0000", "0.0000 0.0000 6.1270"], "supercell_matrices": {"70 sites": [[2, -1, 0], [-1, -3, -1], [1, 3, -1]]}}, "run_times": ["r²SCAN relaxation, force constants and local modes, in VASP, in the small cell (70 atoms): 7,226 s on 16 vCPUs (Intel Xeon).", "HSE06 relaxation and displacements, in VASP, in the small cell (70 atoms): 10,447 s on 32 vCPUs (AMD EPYC).", "PBEsol relaxation and displacements, in VASP, in the small cell (70 atoms): 2,965 s on 16 vCPUs (AMD EPYC).", "RPBE relaxation and displacements, in VASP, in the small cell (70 atoms): 2,812 s on 16 vCPUs (AMD EPYC).", "r²SCAN single point at another spin, in VASP, in the small cell (70 atoms): 1,032 s on 16 vCPUs (AMD EPYC)."]}